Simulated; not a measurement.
{"property": "local vibrational modes of a defect", "host": "silicon", "formula": "Si", "defect": "As on a site of Si paired with an interstitial C", "symbol": "As_Si–C_i", "charge": "-1", "space_group_of_the_host": "Fd-3m", "series": ["Local modes of an interstitial C paired with another defect, in silicon", "Local modes of As_Si–C_i in silicon, by charge", "Local modes of As_Si–C_i(-1) across hosts"], "method": "Every value is calculated by DFT, and not measured, in the plane-wave PAW program VASP 6.6.1, and is in the meta-GGA r²SCAN unless it's under another method's name. The cell has 216 sites, on the lattice of r²SCAN in our DFT code, with one mean-value k-point, a cutoff of 500 eV and the PAW files As_GW, C_GW_new and Si. Its charge has a uniform background, and its forces no correction for that. Each run began with a rough one in PBEsol, from neutral atoms, whose mismatch in charge can set off a BRMIX warning there. The form and spin that it starts from were the lowest at this charge in HSE06, in a search of many sites, shapes and spins in our DFT code, on an earlier build, in which this charge is stable for some Fermi levels. That leaves out states whose carrier spreads into the host's bands. Such a search misses a lower form in about 4% of cases. r²SCAN relaxed that start, and moved the light atom (C#1) by ±0.02 Å along three axes. The other force constants began as the perfect supercell's in r²SCAN, with guessed springs for new bonds. Those that a local mode needs were then calculated, by further moves along it, until at least 95% of it lay along calculated moves. That analysis is by our own code. To compare methods, r²SCAN, the screened hybrid HSE06 and the GGAs PBEsol and RPBE were each set to relax the defect in a cell of 64 sites with one k-point, and to move it there along the highest of those modes, up to three (only the highest of a degenerate set), allowing for a small change in their shape. All keep that one lattice. Each method's own would change its values. There is no dispersion term, spin–orbit coupling, temperature or zero-point expansion of the lattice.", "lab_check": "For modes of heavier atoms, r²SCAN passed a check against 45 measured lines in semiconductors, with none in an oxide. It found no mode for one. Its harmonic values of the rest were 2.0% off on average and 9% at worst, and its changes between defects in one host were 8% off, with the right sign in 269 of the 270 that were over 3%. HSE06 was about 2% off, and PBEsol and RPBE 3 to 4% too low. Over both H and heavier atoms, 45 isotope shifts were 4.6% off. Most of the measured lines were read in abstracts, reviews and tables, and no mode in a gap of the host's bands was among them.", "known_error": "In four defects in silicon, a 2×2×2 k-mesh changed the local modes in this cell by at most 1.3%. But it changed the two of H beside Pt by 6% and 25%, and H beside Ag didn't converge on it, so a defect with a deep level and a soft bond can be much further off. Harder PAW files at 950 eV changed 115 defects' modes by 0.5% on average and 7% at most. Moving every atom changed three defects' by at most 0.2%. A mode near a band's edge can count as local in one cell and not in another, and one can be missed if it's weakly localised, above all in a gap, or if it lies mostly on a displaced neighbour. Under 1,000 cm⁻¹ HSE06's values, which come from its forces, are now and then rough. ", "definitions": "A local mode here lies outside the perfect crystal's phonon bands (over 1% above their top, or in a gap and 2.5% clear of them), and has at least 30% of its kinetic energy on the light atoms and their neighbours. The defect's other atoms may have modes of their own, which are given apart, and only where they were calculated and lie over 2% above the bands. The point group is that of the atoms within about 3 Å of the defect, to 0.05 Å. Modes that it makes degenerate are given as one, at their mean, since the cell's shape and its k-points can split them, and can lower the point group too. Wavenumbers are harmonic unless they're called anharmonic, and are for each element's commonest isotope. Whether a mode shows in infrared absorption or Raman scattering isn't calculated. A light atom's force constants and own wavenumbers are with every other atom held, along its three principal axes, and aren't lines of a spectrum. Its quartiles are those of the wavenumbers among which its kinetic energy along that axis is shared once all atoms move. Inside the host's bands these are rough, since they rest mostly on the perfect crystal's force constants, and are no sharp lines. A small v is a vacancy.", "structure_in_r²SCAN": {"shape": "One As lies 0.99 Å from a 4-fold site of Si, with 1 C at 1.88 Å and 3 Si at 2.33 to 2.73 Å. One C lies between the sites, with 2 Si at 1.81 to 1.82 Å and 1 As at 1.88 Å. Those two atoms are 1.88 Å apart.", "point_group": "Cs", "atoms_Å": {"C#1": "0.000 0.000 0.000", "Si#2": "1.230 -1.226 -0.503", "Si#3": "-1.190 1.200 -0.664", "As#4": "-0.368 0.372 1.802"}, "largest_force_left_eV/Å": 0.004}, "electrons_in_r²SCAN": {"net_spin_μB": 0, "least_gap_within_one_spin_at_the_k_point_eV": 0.6, "energies_of_other_net_spins_above_it_unrelaxed_with_64_sites_and_one_k_point_eV": {"2 μB": 0.58}}, "top_of_the_host's_phonon_bands_in_r²SCAN": "519 cm⁻¹, from the force constants of a perfect cell of 216 sites.", "local_modes": [{"r²SCAN_wavenumber_cm⁻¹": 968, "degeneracy": 1, "lies": "86% above the host's phonon bands", "shares_of_its_kinetic_energy": {"C#1": 0.83, "Si#2": 0.09, "Si#3": 0.07}, "moves_for_a_longest_of_1": {"C#1": "-0.70 0.70 0.15", "Si#2": "0.15 -0.14 -0.05", "Si#3": "0.13 -0.13 0.07"}, "changes_of_bonds_with_those_moves": {"C#1–Si#2": 1.2, "C#1–Si#3": -1.06, "C#1–As#4": -0.45}, "direction_of_C#1's_move": "8° from a ⟨110⟩ direction", "isotopes_in_r²SCAN": [{"change": "¹³C in place of ¹²C at C#1", "wavenumber_cm⁻¹": 936, "shift_cm⁻¹": -31.6}], "by_method_with_64_sites_and_one_k_point_cm⁻¹": {"r²SCAN": 981, "HSE06": 995, "PBEsol": 962, "RPBE": 965}, "methods'_range_as_%_of_their_mean": 3.4}, {"r²SCAN_wavenumber_cm⁻¹": 749, "degeneracy": 1, "lies": "44% above the host's phonon bands", "motion": "It mainly stretches As#4–C#1.", "shares_of_its_kinetic_energy": {"C#1": 0.85, "Si#3": 0.07, "As#4": 0.06}, "moves_for_a_longest_of_1": {"C#1": "-0.08 0.09 -0.99", "Si#2": "-0.04 0.04 0.05", "Si#3": "0.12 -0.12 0.08", "As#4": "-0.02 0.02 0.10"}, "changes_of_bonds_with_those_moves": {"C#1–Si#2": -0.24, "C#1–Si#3": -0.66, "C#1–As#4": 1.02}, "direction_of_C#1's_move": "7° from a ⟨100⟩ direction", "isotopes_in_r²SCAN": [{"change": "¹³C in place of ¹²C at C#1", "wavenumber_cm⁻¹": 724, "shift_cm⁻¹": -25.1}], "by_method_with_64_sites_and_one_k_point_cm⁻¹": {"r²SCAN": 744, "HSE06": 754, "PBEsol": 717, "RPBE": 714}, "methods'_range_as_%_of_their_mean": 5.6}], "light_atoms_in_r²SCAN": [{"atom": "C#1", "neighbours_Å": {"Si#2": 1.809, "Si#3": 1.816, "As#4": 1.876}, "principal_axes": [{"axis": "-0.69 0.69 0.19", "force_constant_eV/Å²": 35.0, "own_wavenumber_cm⁻¹": 890, "quartiles_cm⁻¹": [970, 970, 970]}, {"axis": "-0.13 0.14 -0.98", "force_constant_eV/Å²": 21.6, "own_wavenumber_cm⁻¹": 699, "quartiles_cm⁻¹": [750, 750, 750]}, {"axis": "0.71 0.71 0.01", "force_constant_eV/Å²": 2.19, "own_wavenumber_cm⁻¹": 223, "quartiles_cm⁻¹": [170, 240, 240]}]}], "bonds_by_method_with_64_sites_and_one_k_point_Å": {"mean from C#1 to Si#2 and Si#3": {"r²SCAN": 1.807, "HSE06": 1.804, "PBEsol": 1.814, "RPBE": 1.816}}, "host_crystal": {"primitive_cell_Å": ["0.0000 2.7221 -2.7221", "-2.7221 -2.7221 0.0000", "0.0000 2.7221 2.7221"], "supercell_matrices": {"216 sites": [[-3, -6, -3], [-3, 0, 3], [-3, 0, -3]], "64 sites": [[-2, -4, -2], [-2, 0, 2], [-2, 0, -2]]}}, "run_times": ["r²SCAN relaxation, force constants and local modes, in VASP, in the main cell (217 atoms): 2,675 s on 32 vCPUs (AMD EPYC).", "r²SCAN relaxation and displacements, in VASP, in the small cell (65 atoms): 385 s on 16 vCPUs (AMD EPYC).", "HSE06 relaxation and displacements, in VASP, in the small cell (65 atoms): 517 s on 16 vCPUs (AMD EPYC).", "PBEsol relaxation and displacements, in VASP, in the small cell (65 atoms): 134 s on 16 vCPUs (AMD EPYC).", "RPBE relaxation and displacements, in VASP, in the small cell (65 atoms): 120 s on 16 vCPUs (Intel Xeon).", "r²SCAN single point at another spin, in VASP, in the small cell (65 atoms): 47 s on 16 vCPUs (AMD EPYC)."]}